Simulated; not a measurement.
{"formula": "Rb3TiF8", "space_group": "Cmcm", "property": "orbital make-up of the electronic states", "method": {"name": "r²SCAN, with Löwdin's projections of the states", "program": "our DFT code", "known_error": "In our tests on 61 crystals, our DFT code and VASP agreed within 0.05 eV on a centre and 1 point on a share nine times in ten, but another choice of orbitals often changes a share by 10 to 60% of itself, and typically moves a centre by 0.1 eV, or by 0.3 for an early metal's d and 0.7 for a metal's p."}, "notes": ["Our DFT code projects the states on free atoms' orbitals, made orthogonal by Löwdin's method, and our own script averages over energy, so counts and shares are approximate.", "A shell's centre is the mean energy of the middle 80% of its filled states, over all its element's atoms, and its marks are the means around their 10% and 90% points. Its count includes its share of the bonds, so a formally empty shell has one too.", "What a shell has below the lowest energy that is counted, as in the 2s bands of N, O and F, is left out, so its count can be short.", "Energies are from the valence-band top, and states are counted down to −12 eV, or −17 for Rb 4p. A shell may have gaps between its marks, so its centre is a mean and needn't be a level. Weight in a distant band can pull a mark far out, and the centre too.", "The shares of the highest filled and the lowest empty state are means over any states that are degenerate with them. Those within 0.3 eV can differ, since a flatter band nearby can outweigh that state.", "The rest of the states lies in shells that aren't named, such as most elements' outer s, or in no orbital, as between the atoms. Most metals' empty p shells aren't projected on, so their neighbours' counts and shares take in part of that weight.", "These states are calculated without spin–orbit coupling, which would split Rb 4p.", "The remaining notes are on the crystal's structure and ground state.", "Where the moments lie on non-metals, the gap in r²SCAN can be far narrower than a hybrid functional's.", "r²SCAN can choose the wrong magnetic order, or give one to a crystal that really has none."], "caution": "The crystal's structure or ground state is in some doubt; see the notes after the results.", "values": {"filled_shells": {"Rb 4p": {"electrons_per_atom": 6.0, "centre_eV": -6.91, "lower_mark_eV": -7.1, "upper_mark_eV": -6.6}, "Ti 3d": {"electrons_per_atom": 1.7, "centre_eV": -2.86, "lower_mark_eV": -3.2, "upper_mark_eV": -2.6}, "F 2p": {"electrons_per_atom": 5.6, "centre_eV": -1.56, "lower_mark_eV": -3.0, "upper_mark_eV": -0.5}}, "shares_within_0.3_eV_of_the_valence_band_top_percent": {"F 2p": 98, "the rest": 2}, "shares_within_0.3_eV_of_the_conduction_band_bottom_percent": {"F 2p": 96, "the rest": 4}, "shares_of_the_highest_filled_state_percent": {"F 2p": 99, "the rest": 1}, "shares_of_the_lowest_empty_state_percent": {"F 2p": 95, "the rest": 5}, "other_spins_edge_below_the_valence_band_top_eV": 0.41, "other_spins_edge_above_the_conduction_band_bottom_eV": 2.5, "top_and_bottom_have_opposite_spins": false}, "structure": {"cell": {"a": 8.239, "b": 16.106, "c": 6.836}, "sites": [["Rb", "4c", 0, 0.1931, 0.25], ["Rb", "8g", 0.2507, 0.4223, 0.25], ["Ti", "4c", 0, 0.6677, 0.25], ["F", "8f", 0, 0.0595, 0.4841], ["F", "8f", 0, 0.3377, 0.0253], ["F", "8g", 0.1583, 0.7512, 0.25], ["F", "8g", 0.1641, 0.5873, 0.25]], "relaxed_in": "r²SCAN", "starting_structure": "a guess, made by putting other elements into another crystal's structure, and relaxing or resizing it with learned potentials"}, "ground_state": {"method": "r²SCAN", "program": "our DFT code", "energy_above_hull_meV_per_atom": 33, "magnetic_order": "ferromagnetic", "kind_of_order_is_decided_in_this_method": false}, "notes_on_the_results": {"notes": ["The highest energy at which Rb 4p holds most of the states is −6.68 eV, and the next band begins 2.95 eV above that.", "The remaining notes are on the crystal's structure and ground state.", "The magnetic order is undecided, since the lowest states are too close to rank with confidence.", "The gap depends on the order: in r²SCAN and on the same k-points, another state, with opposed spins and no net moment, has a gap that is 0.11 eV wider."]}, "run_times": {"this_property": ["Our DFT code, r²SCAN single point with density of states (24 atoms, 4×4×4 k-mesh, 8×8×8 k-mesh for the density of states, spin-polarised): 3.5 min on 16 vCPUs (Intel Xeon)."]}}